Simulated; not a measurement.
{"material": "Pbcn V₂C(110) on R-3 SbI₃(10-11)", "family": "metals on semiconductors and insulators", "design": {"substrate": "SbI3", "film": "V2C", "fit": 1}, "method": "One abrupt interface between two stoichiometric slabs in vacuum, at 0 K, with the film strained to the substrate. Indices are on the axes of each space group's standard setting. Each crystal was relaxed beforehand in r²SCAN+rVV10 in VASP. The learned potential PET-MAD ranked its faces and endings, and with D3 chose the arrangement, and but for magnetic metals and some other magnets set the film's thinning and inner displacements and each slab's far face, which DFT holds as they are. r²SCAN+rVV10 in our DFT code (PAW, 480 eV, dipole correction) relaxed up to 6 Å on each side of the interface, and the same atoms of each slab alone, for up to three pairs of endings. The values are those of the pair with the highest work of separation less the cost of its two cuts, which is the potential's less what the bare slabs gain in DFT. Band edges are those of the unstrained bulk crystals in HSE06, plus any spin–orbit shift from r²SCAN in VASP, lined up by the atoms' potentials in each slab's middle, and followed to the interface along any field there.", "check_against_measurements": {"summary": "The barriers were compared with published measurements on 249 pairs, whatever face was measured and with a pair's two barriers related by its measured gap, and were 0.45 eV off for electrons and 0.53 for holes (root mean square), with the largest misses on wide gaps. Their differences between two substrates under one metal beat predicting none, though for electrons only narrowly without the gaps of over 5 eV, but those between two metals on one substrate didn't: they were 0.44 eV off against 0.38, though 70% of those measured at 0.2 eV or more had the right sign. The works were compared with those of 62 pairs, mostly from liquid drops on ceramics or glass and then raised by 28% (the median by which the solid metals' calculated surface energies exceed their liquids' measured surface tensions), and were 0.76 J/m² too high on average, most of all on nitrides, SiC and diamond, and their differences were worse than predicting none (1.04 against 0.54 J/m²). The dipole is unchecked. Where two metals' barriers were calculated to differ by 0.65 eV or more, the measured difference was typically a third of that, so a ranking of metals is the calculation's, and may not hold in real contacts. The 25 electron barriers that were calculated at 0.6 eV or less, with 1.5 eV or more for holes, were 0.5 eV too low on average. About a fifth of the library was added after this comparison: most of its magnets, ordered alloys and semimetals, every crystal of over 24 atoms, and those with Pr, Nd or a noble gas. Eleven electron barriers with those metals, seven of them Cr's, were then 0.77 eV off, or 0.43 without Cr on BN, which was 2.2 eV too low. Three more were stopped unfinished.", "properties": {"electron barrier": {"bar": "missed, with an error in a change of substrate of 0.63 eV, against a bar of 0.40 and 1.31 for predicting no change", "least_change_taken_as_resolved": "0.65 eV"}, "hole barrier": {"bar": "missed, with an error in a change of substrate of 0.80 eV, against a bar of 0.40 and 1.71 for predicting no change", "least_change_taken_as_resolved": "0.8 eV"}}, "failed": {"a barrier's change between two metals on one substrate": "an error of 0.44 eV, against a bar of 0.40 and 0.38 for predicting no change", "work of separation": "an error in a change of 1.04 J/m², against a bar of 0.45 and 0.54 for predicting no change"}}, "known_limit": "Against measurements of liquid metals on crystals with a gap, this method's works of separation did worse than predicting no change. They are those of ideal, clean faces, and can be many times the measured ones, above all on diamond, SiC and nitrides. Our DFT code often warns that a k-mesh, which is shifted off Γ, lacks the crystal's symmetry. For 107 bulk crystals with that warning, the HSE06 gaps were within 0.1 eV of VASP's. Its effect on the slabs is untested.", "warnings": ["Nothing tests how far the two crystals would react in time, or whether this interface could be grown. Other faces, endings or oxygen contents can give very different values."], "caution": "Some of these results are doubtful; see the notes after them.", "substrate": {"formula": "SbI3", "space_group": "R-3", "lattice_lengths_A": [7.431, 7.431, 20.74], "face": "(10-11)", "cells_in_the_ending": 1, "outer_planes_before_relaxing": "I, I at 1.0 Å, Sb at 1.5 Å, I at 2.1 Å", "on_the_relaxed_bare_face": "each element's outermost atom lies at a depth of 0.0 Å for I and 1.6 Å for Sb", "hse06_gap_eV": 2.19, "r2scan_rvv10_gap_without_spin_orbit_coupling_eV": 2.27, "spin_orbit_coupling_included": true, "bare_ionisation_energy_eV": 6.31, "bare_electron_affinity_eV": 4.12}, "film": {"formula": "V2C", "space_group": "Pbcn", "lattice_lengths_A": [4.504, 5.737, 4.997], "face": "(110)", "cells_in_the_ending": 1, "outer_planes_before_relaxing": "V₂, V₂ at 0.9 Å, V₂C₂ at 1.7 Å, V₂C₂ at 2.7 Å", "on_the_relaxed_bare_face": "each element's outermost atom lies at a depth of 0.0 Å for V and 1.4 Å for C", "note": "The lattice lengths are the unstrained crystal's, and the bare levels the strained film's.", "bare_work_function_eV": 3.74}, "fit": "3 cells of V₂C(110) on 2 of SbI₃(10-11), with [1-10] along [1-210], in 107.6 Å² and 192 atoms; the film is strained by +1.9% and −3.4% in the plane and +0.8% along its normal", "values": {"electron_barrier_eV": 0.28, "hole_barrier_eV": 1.91, "work_of_separation_J_per_m2": 2.8, "shortest_distance_across_A": 2.65, "interface_dipole_eV": -0.66}, "standard_errors": {"work_of_separation_J_per_m2": 0.03, "electron_barrier_eV": 0.31, "hole_barrier_eV": 0.31, "interface_dipole_eV": 0.31, "shortest_distance_across_A": 0.01}, "definitions": {"electron_barrier_eV": "The substrate's conduction edge less the Fermi level.", "hole_barrier_eV": "The Fermi level less the substrate's valence edge.", "work_of_separation_J_per_m2": "The energy to part the interface into two relaxed slabs, with the film still strained.", "shortest_distance_across_A": "The shortest distance between an atom of the substrate and one of the film.", "interface_dipole_eV": "How far joining raises the film's levels against the substrate's, from where a common vacuum level puts them.", "standard_errors": "Rough allowances for tied endings, a field in a slab, charge in r²SCAN's bands or a semimetal's gap on the k-mesh. They aren't statistical, and leave out the method's own error."}, "search": ["the learned potential PET-MAD, with D3's dispersion, relaxed 96 placings of 6 pairs of endings, and has a work of separation of 2.79 J/m² for this one", "SbI₃ ends, before relaxing and in one cell of its face, in I, I at 1.0 Å, Sb at 1.5 Å, I at 2.1 Å", "V₂C ends, before relaxing and in one cell of its face, in V₂, V₂ at 0.9 Å, V₂C₂ at 1.7 Å, V₂C₂ at 2.7 Å"], "other_endings": ["in the same DFT with SbI₃ ending in I, I at 2.0 Å, Sb at 2.5 Å, which ranks 0.06 J/m² behind: electron barrier 0.90 eV, hole barrier 1.29 eV, dipole −1.28 eV and work of separation 2.74 J/m², with a bare ionisation energy of 6.32 eV for SbI₃ and V–I nearest across (its joined cell's furthest atom, of Sb, moved 2.80 Å; less sure, for a rearranged joined cell and the start of a reaction or of mixing)", "in the same DFT with V₂C ending in V₂, V₂C₂ at 0.9 Å, V₂C₂ at 1.8 Å, V₂ at 2.7 Å, which ranks 0.21 J/m² behind: electron barrier 0.80 eV, hole barrier 1.39 eV, dipole −1.58 eV and work of separation 2.37 J/m², with a bare work function of 3.34 eV for V₂C and V–Sb nearest across (its joined cell's furthest atom, of Sb, moved 4.17 Å; less sure, for a rearranged joined cell and the start of a reaction or of mixing)", "another pair of endings ties with the first, in this ranking or in the potential's alone, so its values could have come first"], "bonding": "shortest distance across 2.65 Å (V–I, the film's atom first); contacts within 1.17 times their covalent radii and 0.7 Å of both atoms' shortest: V–I 26.0 per nm² at 2.65–3.39 Å, V–Sb 11.2 per nm² at 2.65–2.87 Å", "structure": {"cell_A": [[7.431, 0.0, 0.0], [0.0, 14.477, 0.0], [0.0, 0.0, 44.8]], "symbols": "I I Sb I I Sb I I I I Sb I I Sb I I I I Sb I I Sb I I I I Sb I I Sb I I I I Sb I I Sb I I I I Sb I I Sb I I V V C C C C V V V V V V V V C C C C V V V V V V V V C C C C V V V V V V V V C C C C V V V V V V V V C C C C V V V V V V V V C C C C V V V V V V V V C C C C V V V V V V V V C C C C V V V V V V V V C C C C V V V V V V V V C C C C V V V V V V V V C C C C V V V V V V V V C C C C V V V V V V", "substrate_atoms": 48, "positions_from_the_learned_potential_A": [[2.48, 4.49, 6.63], [4.87, 1.2, 7.7], [3.45, 6.52, 8.22], [6.12, 5.07, 8.8], [1.2, 1.87, 9.83], [3.47, 0.24, 10.23], [2.49, 5.69, 10.72], [4.92, 2.46, 11.83], [6.23, 6.3, 12.83], [1.28, 3.09, 13.87], [3.72, 1.42, 14.37], [2.48, 6.95, 14.94], [4.95, 3.71, 15.86], [0.0, 2.0, 16.44], [2.44, 0.33, 16.93], [1.2, 4.37, 17.97], [6.26, 0.9, 18.92], [5.04, 4.43, 20.62], [0.1, 3.25, 20.4], [1.8, 0.76, 21.97], [1.5, 5.56, 21.72], [2.81, 3.13, 24.08], [6.31, 1.45, 23.97], [6.22, 6.01, 24.07], [6.2, 11.73, 6.63], [1.16, 8.44, 7.7], [7.17, 13.76, 8.22], [2.4, 12.3, 8.8], [4.91, 9.1, 9.83], [7.19, 7.47, 10.23], [6.21, 12.93, 10.72], [1.2, 9.7, 11.83], [2.51, 13.54, 12.83], [4.99, 10.33, 13.87], [-0.0, 8.66, 14.37], [6.19, 14.19, 14.94], [1.24, 10.95, 15.86], [3.72, 9.24, 16.44], [6.16, 7.57, 16.93], [4.92, 11.6, 17.97], [2.63, 8.23, 19.07], [1.13, 11.86, 20.2], [3.65, 10.74, 20.4], [5.61, 8.55, 21.85], [5.21, 13.22, 21.77], [6.43, 11.0, 24.07], [2.56, 7.97, 24.01], [2.54, 12.42, 24.04], [2.79, 11.16, 38.04], [6.5, 12.53, 38.04], [4.61, 11.93, 38.16], [0.9, 11.75, 38.17], [5.97, 9.42, 37.37], [2.25, 9.44, 37.37], [0.38, 10.17, 37.2], [4.09, 8.69, 37.2], [5.21, 11.02, 36.47], [1.49, 12.66, 36.47], [2.68, 10.28, 35.51], [6.39, 8.58, 35.51], [0.06, 11.0, 34.71], [3.78, 12.69, 34.71], [1.92, 11.86, 34.65], [5.63, 11.83, 34.64], [3.09, 9.43, 33.74], [6.81, 9.43, 33.75], [4.96, 10.26, 33.7], [1.24, 8.6, 33.71], [2.32, 11.01, 32.87], [6.04, 12.69, 32.87], [7.3, 10.26, 31.97], [3.57, 8.58, 31.98], [4.65, 11.0, 31.15], [0.94, 12.67, 31.14], [6.51, 11.84, 31.09], [2.8, 11.84, 31.08], [0.26, 9.42, 30.2], [3.98, 9.43, 30.19], [2.13, 10.26, 30.15], [5.83, 8.59, 30.15], [6.93, 11.01, 29.34], [3.22, 12.67, 29.31], [4.44, 10.23, 28.39], [0.71, 8.58, 28.43], [1.83, 11.01, 27.62], [5.54, 12.67, 27.58], [3.69, 11.83, 27.52], [7.4, 11.85, 27.56], [4.86, 9.4, 26.55], [1.13, 9.38, 26.69], [6.71, 10.21, 26.72], [3.01, 8.64, 26.63], [4.11, 11.03, 25.77], [0.31, 12.64, 25.79], [1.37, 10.23, 24.98], [5.59, 8.61, 24.86], [2.79, 1.51, 38.04], [6.5, 2.88, 38.04], [4.61, 2.28, 38.16], [0.9, 2.1, 38.17], [5.97, 14.24, 37.37], [2.25, 14.27, 37.37], [0.38, 0.52, 37.2], [4.09, 13.52, 37.2], [5.21, 1.37, 36.47], [1.49, 3.01, 36.47], [2.68, 0.63, 35.51], [6.39, 13.41, 35.51], [0.06, 1.35, 34.71], [3.78, 3.04, 34.71], [1.92, 2.21, 34.65], [5.63, 2.18, 34.64], [3.09, 14.26, 33.74], [6.81, 14.26, 33.75], [4.96, 0.61, 33.7], [1.24, 13.43, 33.71], [2.32, 1.36, 32.87], [6.04, 3.04, 32.87], [7.3, 0.61, 31.97], [3.57, 13.41, 31.98], [4.65, 1.35, 31.15], [0.94, 3.02, 31.14], [6.51, 2.19, 31.09], [2.8, 2.19, 31.08], [0.27, 14.24, 30.19], [3.98, 14.25, 30.19], [2.13, 0.6, 30.15], [5.84, 13.42, 30.16], [6.93, 1.34, 29.31], [3.21, 3.01, 29.34], [4.46, 0.58, 28.39], [0.74, 13.44, 28.39], [1.82, 1.35, 27.6], [5.55, 3.0, 27.58], [3.69, 2.17, 27.56], [7.41, 2.18, 27.53], [4.88, 14.26, 26.58], [1.17, 14.26, 26.56], [6.75, 0.58, 26.59], [3.03, 13.44, 26.6], [4.0, 1.37, 25.78], [0.41, 2.97, 25.76], [1.76, 0.71, 24.89], [5.46, 13.34, 24.93], [2.79, 6.34, 38.04], [6.5, 7.7, 38.04], [4.61, 7.11, 38.16], [0.9, 6.93, 38.17], [5.97, 4.59, 37.37], [2.25, 4.62, 37.37], [0.38, 5.35, 37.2], [4.09, 3.86, 37.2], [5.21, 6.19, 36.47], [1.49, 7.84, 36.47], [2.68, 5.45, 35.51], [6.39, 3.75, 35.51], [0.06, 6.18, 34.71], [3.78, 7.86, 34.71], [1.92, 7.03, 34.65], [5.63, 7.01, 34.64], [3.09, 4.61, 33.74], [6.81, 4.61, 33.75], [4.96, 5.43, 33.7], [1.24, 3.78, 33.71], [2.32, 6.18, 32.87], [6.04, 7.86, 32.87], [7.3, 5.44, 31.97], [3.57, 3.76, 31.98], [4.65, 6.18, 31.15], [0.94, 7.84, 31.14], [6.51, 7.01, 31.09], [2.8, 7.01, 31.08], [0.26, 4.59, 30.19], [3.97, 4.6, 30.2], [2.12, 5.43, 30.15], [5.84, 3.76, 30.16], [6.91, 6.17, 29.33], [3.2, 7.85, 29.32], [4.44, 5.44, 28.43], [0.72, 3.78, 28.4], [1.8, 6.2, 27.6], [5.51, 7.82, 27.57], [3.66, 7.02, 27.54], [7.37, 7.0, 27.56], [4.83, 4.64, 26.69], [1.14, 4.61, 26.59], [6.73, 5.38, 26.66], [3.0, 3.81, 26.73], [3.98, 6.2, 25.78], [0.29, 7.78, 25.78], [1.78, 5.43, 24.92], [5.3, 3.64, 25.1]], "relaxed_positions_A": [[2.48, 4.49, 6.63], [4.87, 1.2, 7.7], [3.45, 6.52, 8.22], [6.12, 5.07, 8.8], [1.2, 1.87, 9.83], [3.47, 0.24, 10.23], [2.49, 5.69, 10.72], [4.92, 2.46, 11.83], [6.23, 6.3, 12.83], [1.28, 3.09, 13.87], [3.72, 1.42, 14.37], [2.48, 6.95, 14.94], [4.95, 3.71, 15.86], [0.0, 2.0, 16.44], [2.44, 0.33, 16.93], [1.2, 4.37, 17.97], [6.28, 0.92, 18.88], [5.02, 4.42, 20.6], [0.12, 3.3, 20.45], [1.8, 0.82, 21.95], [1.49, 5.59, 21.67], [2.73, 3.14, 24.17], [6.27, 1.42, 24.01], [6.23, 6.05, 24.11], [6.2, 11.73, 6.63], [1.16, 8.44, 7.7], [7.17, 13.76, 8.22], [2.4, 12.3, 8.8], [4.91, 9.1, 9.83], [7.19, 7.47, 10.23], [6.21, 12.93, 10.72], [1.2, 9.7, 11.83], [2.51, 13.54, 12.83], [4.99, 10.33, 13.87], [0.0, 8.66, 14.37], [6.19, 14.19, 14.94], [1.24, 10.95, 15.86], [3.72, 9.24, 16.44], [6.16, 7.57, 16.93], [4.92, 11.6, 17.97], [2.61, 8.22, 18.97], [1.13, 11.86, 20.19], [3.68, 10.79, 20.43], [5.53, 8.53, 21.83], [5.15, 13.17, 21.63], [6.41, 11.0, 24.15], [2.53, 7.96, 24.06], [2.54, 12.51, 24.06], [2.75, 11.17, 38.11], [6.47, 12.54, 38.11], [4.58, 11.94, 38.23], [0.87, 11.76, 38.24], [5.94, 9.43, 37.44], [2.22, 9.45, 37.44], [0.35, 10.18, 37.27], [4.06, 8.7, 37.27], [5.17, 11.03, 36.54], [1.46, 12.67, 36.54], [2.65, 10.29, 35.58], [6.36, 8.59, 35.58], [0.03, 11.01, 34.78], [3.75, 12.7, 34.78], [1.88, 11.87, 34.72], [5.6, 11.84, 34.71], [3.06, 9.44, 33.81], [6.78, 9.44, 33.82], [4.93, 10.27, 33.77], [1.21, 8.61, 33.78], [2.29, 11.02, 32.94], [6.01, 12.7, 32.94], [7.27, 10.27, 32.04], [3.54, 8.59, 32.05], [4.62, 11.01, 31.22], [0.91, 12.68, 31.21], [6.48, 11.85, 31.16], [2.77, 11.85, 31.15], [0.23, 9.44, 30.26], [3.94, 9.44, 30.25], [2.1, 10.26, 30.19], [5.81, 8.61, 30.19], [6.89, 11.02, 29.38], [3.18, 12.67, 29.36], [4.45, 10.24, 28.44], [0.73, 8.59, 28.49], [1.81, 11.01, 27.64], [5.53, 12.69, 27.62], [3.68, 11.85, 27.57], [7.4, 11.86, 27.62], [4.86, 9.42, 26.61], [1.12, 9.37, 26.72], [6.71, 10.19, 26.74], [3.01, 8.66, 26.67], [4.09, 11.06, 25.81], [0.3, 12.62, 25.85], [1.48, 10.31, 25.08], [5.55, 8.6, 24.92], [2.75, 1.52, 38.11], [6.47, 2.88, 38.11], [4.58, 2.29, 38.23], [0.87, 2.11, 38.24], [5.94, 14.25, 37.44], [2.22, 14.28, 37.44], [0.35, 0.53, 37.27], [4.06, 13.52, 37.27], [5.17, 1.38, 36.54], [1.46, 3.02, 36.54], [2.65, 0.64, 35.58], [6.36, 13.42, 35.58], [0.03, 1.36, 34.78], [3.75, 3.05, 34.78], [1.88, 2.22, 34.72], [5.6, 2.19, 34.71], [3.06, 14.27, 33.81], [6.78, 14.27, 33.82], [4.93, 0.62, 33.77], [1.21, 13.44, 33.78], [2.29, 1.36, 32.94], [6.01, 3.04, 32.94], [7.27, 0.62, 32.04], [3.54, 13.42, 32.05], [4.62, 1.36, 31.22], [0.91, 3.03, 31.21], [6.48, 2.19, 31.16], [2.77, 2.2, 31.15], [0.23, 14.26, 30.25], [3.94, 14.25, 30.25], [2.1, 0.61, 30.19], [5.82, 13.43, 30.19], [6.89, 1.37, 29.37], [3.17, 3.02, 29.38], [4.48, 0.59, 28.46], [0.77, 13.46, 28.45], [1.81, 1.36, 27.63], [5.53, 3.02, 27.64], [3.68, 2.19, 27.62], [7.4, 2.19, 27.58], [4.85, 14.29, 26.63], [1.14, 14.26, 26.59], [6.73, 0.59, 26.61], [3.01, 13.46, 26.61], [4.0, 1.45, 25.84], [0.38, 2.97, 25.81], [1.73, 0.72, 24.93], [5.42, 13.36, 25.0], [2.75, 6.35, 38.11], [6.47, 7.71, 38.11], [4.58, 7.12, 38.23], [0.87, 6.94, 38.24], [5.94, 4.6, 37.44], [2.22, 4.62, 37.44], [0.35, 5.36, 37.27], [4.06, 3.87, 37.27], [5.17, 6.2, 36.54], [1.46, 7.85, 36.54], [2.65, 5.46, 35.58], [6.36, 3.76, 35.58], [0.03, 6.19, 34.78], [3.75, 7.87, 34.78], [1.88, 7.04, 34.72], [5.6, 7.01, 34.71], [3.06, 4.61, 33.81], [6.78, 4.62, 33.82], [4.93, 5.44, 33.77], [1.21, 3.79, 33.78], [2.29, 6.19, 32.94], [6.01, 7.87, 32.94], [7.27, 5.44, 32.04], [3.54, 3.76, 32.05], [4.62, 6.18, 31.22], [0.91, 7.85, 31.21], [6.48, 7.02, 31.16], [2.77, 7.02, 31.15], [0.23, 4.61, 30.26], [3.94, 4.6, 30.27], [2.09, 5.43, 30.19], [5.81, 3.78, 30.2], [6.87, 6.19, 29.39], [3.16, 7.85, 29.38], [4.45, 5.44, 28.5], [0.73, 3.79, 28.46], [1.79, 6.2, 27.67], [5.5, 7.83, 27.65], [3.65, 7.04, 27.61], [7.37, 7.0, 27.62], [4.83, 4.66, 26.71], [1.13, 4.61, 26.65], [6.72, 5.38, 26.69], [3.0, 3.86, 26.76], [3.97, 6.25, 25.84], [0.27, 7.77, 25.84], [1.76, 5.47, 24.99], [5.31, 3.65, 25.13]], "largest_force_eV_per_A": 0.045}, "notes_on_the_results": {"warnings": ["The slab of SbI₃ carries a field, by which its levels are put 0.21 eV lower at the interface than in its middle. The values are less sure for that.", "The joined cell has rearranged, moving an atom of Sb in SbI₃ by 2.0 Å, and another search could end elsewhere.", "The crystals have begun to react or mix, and the values include that. These atoms have lost at least half of their shortest bonds to their own crystal, and are bonded to the other: 1 Sb of SbI₃ (from I to V) and 3 I of SbI₃ (from Sb to V).", "In the joined cell, through much of the slab of SbI₃, some distances between neighbours have changed by about 0.4 Å beyond any strain, so it may no longer have the structure that is named."]}, "run_times": ["structure search with the learned potential PET-MAD and D3 (192 atoms): 642 s on 16 vCPUs (AMD EPYC).", "r²SCAN+rVV10 potentials and edges of a bulk crystal in our DFT code (8 atoms): 7 s on 16 vCPUs (AMD EPYC).", "HSE06 band edges of a bulk crystal in our DFT code (8 atoms): 41 s on 16 vCPUs (Intel Xeon).", "r²SCAN+rVV10 relaxation of a slab in our DFT code, 7 runs (48 to 192 atoms): 53 to 1,993 s each on 16 vCPUs (AMD EPYC, Intel Xeon).", "r²SCAN+rVV10 single point of a slab in our DFT code, 7 runs (48 to 192 atoms): 61 to 679 s each on 16 vCPUs (Intel Xeon)."]}